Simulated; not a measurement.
{"formula": "AgB2O4", "space_group": "I-42d", "property": "effective masses", "method": {"name": "r²SCAN without spin–orbit coupling or phonons, as the bare bands' conductivity masses, averaged over each edge's carriers at 300 K", "program": "The DFT code and BoltzTraP2 26.3.1"}, "notes": ["A carrier's mass is the harmonic mean over directions.", "The distance to the next band is the least at one k-point, among the states within 0.1 eV of the edge.", "A density-of-states mass is that of one band with both spins which would hold as many carriers.", "The moments are held in their order, which a real crystal may have lost at 300 K. Another order, even of nearly the same energy, can halve or double a heavy mass.", "Coordinates of k are in the reciprocal axes of the conventional cell.", "The remaining notes are on the crystal's structure and ground state.", "r²SCAN can choose the wrong magnetic order, or give one to a crystal that really has none."], "caution": "Some of these results are doubtful; see the notes after them.", "structure": {"cell": {"a": 11.909, "c": 5.828}, "sites": [["Ag", "4a", 0, 0, 0], ["Ag", "8d", 0.4194, 0.25, 0.125], ["B", "8d", 0.9997, 0.25, 0.125], ["B", "16e", 0.1492, 0.6851, 0.4451], ["O", "8d", 0.2448, 0.25, 0.125], ["O", "8d", 0.5944, 0.25, 0.125], ["O", "16e", 0.0694, 0.6685, 0.2531], ["O", "16e", 0.0724, 0.1821, 0.2794]], "relaxed_in": "r²SCAN", "starting_structure": "a guess, made by putting other elements into another crystal's structure, and relaxing or resizing it with learned potentials"}, "values": {"electron_mass_mₑ": 12, "electron_masses_by_direction_mₑ": {"in the ab plane": 9.3, "along c": 31}, "electron_density_of_states_mass_mₑ": 10, "effective_density_of_conduction_states_at_300_K_per_cm3": 8e+20, "conduction_bottom_at": "zone-boundary point k = (1, 0, 0)", "distance_to_the_next_conduction_band_of_its_spin_eV": 0.12, "distance_to_the_conduction_bottom_of_the_other_spin_eV": 0.02, "hole_mass_mₑ": 4.7, "hole_masses_by_direction_mₑ": {"in the ab plane": 7.5, "along c": 2.7}, "hole_density_of_states_mass_mₑ": 3.8, "effective_density_of_valence_states_at_300_K_per_cm3": 1.9e+20, "valence_top_at": "near k = (1, 0, 0.18)", "distance_to_the_next_valence_band_of_its_spin_eV": 0.0, "distance_to_the_valence_top_of_the_other_spin_eV": 0.24}, "ground_state": {"method": "r²SCAN", "program": "dft", "energy_above_hull_meV_per_atom": 0, "magnetic_order": "ferrimagnetic", "kind_of_order_is_decided_in_this_method": false}, "notes_on_the_results": {"notes": ["The gap of these bands, 0.63 eV, is well under HSE06's, 2.02, so their edges may be other states than the real ones, or have other shapes.", "The remaining notes are on the crystal's structure and ground state.", "The magnetic order is undecided, since the lowest states are too close to rank with confidence.", "Without a U, the gap in r²SCAN of a compound with moments on an open d shell can be several times too narrow."], "on_the_method": {"known_error": "We have no test on magnets or on bands as narrow as its electrons' and holes', whose masses depend strongly on the functional, and whose real carriers often hop as small polarons."}}, "run_times": {"this_property": ["r²SCAN single point with band energies, 6 runs (42 atoms, 160 k-points, spin-polarised): from 41 s (bands at 3 k-points) to 4.7 min (bands at 320 k-points) on 16 vCPUs (AMD EPYC), summing to 16 min.", "BoltzTraP2, band interpolation and Boltzmann transport (42 atoms, 12 bands, 273 irreducible k-points): 9 s on 4 vCPUs (AMD EPYC).", "Together these used 4.2 vCPU-hours."]}}